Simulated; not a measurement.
{"material": "P2₁/c La₂SiO₅(10-1) on Pmn2₁ Ag₃AsS₄(010)", "family": "junctions of semiconductors and insulators", "design": {"substrate": "Ag3AsS4", "film": "La2SiO5", "fit": 1}, "method": "One abrupt interface between two stoichiometric slabs in vacuum, at 0 K, with the film strained to the substrate. Indices are on the axes of each space group's standard setting. Each crystal was relaxed beforehand in r²SCAN+rVV10 in VASP. The learned potential PET-MAD ranked its faces and endings, and with D3 chose the arrangement, and but for magnetic metals and some other magnets set the film's thinning and inner displacements and each slab's far face, which DFT holds as they are. r²SCAN+rVV10 in our DFT code (PAW, 480 eV, dipole correction) relaxed up to 6 Å on each side of the interface, and the same atoms of each slab alone, for up to three pairs of endings. The values are those of the pair with the highest work of separation less the cost of its two cuts, which is the potential's less what the bare slabs gain in DFT. Band edges are those of the unstrained bulk crystals in HSE06, plus any spin–orbit shift from r²SCAN in VASP, lined up by the atoms' potentials in each slab's middle, and followed to the interface along any field there.", "check_against_measurements": {"summary": "The valence offsets were compared with published measurements on 103 pairs, whatever face was measured, and the conduction offsets on 40, many of them derived from measured gaps. They were 0.91 and 0.93 eV off (root mean square). Half of the valence offsets were within 0.38 eV, but 19 missed by over 1 eV, and the worst by 3.9 eV. Sorted afterwards, those with a face that is said to be made neutral by a partly filled plane, or with a warning of a field, did no better than predicting no change, and those with a gap of over 6 eV were about 1.2 eV off. The work and the dipole are unchecked. About a fifth of the library was added after this comparison: most of its magnets, ordered alloys and semimetals, every crystal of over 24 atoms, and those with Pr, Nd or a noble gas.", "properties": {"valence offset": {"bar": "missed, with a mean error in a change of 0.92 eV, against a bar of 0.35 and 1.76 for predicting no change", "least_change_taken_as_resolved": "0.95 eV"}, "conduction offset": {"bar": "missed, with a mean error in a change of 0.70 eV, against a bar of 0.35 and 1.42 for predicting no change", "least_change_taken_as_resolved": "0.95 eV"}}}, "warnings": ["Only those faces of La₂SiO₅ that have small cells were tried, so it may have one of lower energy.", "Nothing tests how far the two crystals would react in time, or whether this interface could be grown. Other faces, endings or oxygen contents can give very different values."], "substrate": {"formula": "Ag3AsS4", "space_group": "Pmn2_1", "lattice_lengths_A": [7.725, 6.966, 6.558], "face": "(010)", "cells_in_the_ending": 1, "outer_planes_before_relaxing": "S₂, Ag₂ at 0.3 Å, AgAsS at 1.2 Å, S at 1.7 Å", "on_the_relaxed_bare_face": "each element's outermost atom lies at a depth of 0.0 Å for S, 0.9 Å for Ag and 1.1 Å for As", "hse06_gap_eV": 1.59, "r2scan_rvv10_gap_without_spin_orbit_coupling_eV": 0.87, "spin_orbit_coupling_included": true, "bare_ionisation_energy_eV": 6.25, "bare_electron_affinity_eV": 4.66}, "film": {"formula": "La2SiO5", "space_group": "P2_1/c", "lattice_lengths_A": [9.279, 7.502, 7.012], "face": "(10-1)", "cells_in_the_ending": 1, "outer_planes_before_relaxing": "O₂, O₃ at 0.4 Å, La₂Si at 1.0 Å, La₂Si at 1.3 Å", "on_the_relaxed_bare_face": "each element's outermost atom lies at a depth of 0.0 Å for O, 0.9 Å for La and 1.0 Å for Si", "note": "The lattice lengths are the unstrained crystal's, and the bare levels the strained film's.", "hse06_gap_eV": 6.24, "r2scan_rvv10_gap_without_spin_orbit_coupling_eV": 5.07, "spin_orbit_coupling_included": true, "bare_ionisation_energy_eV": 6.91, "bare_electron_affinity_eV": 0.67}, "fit": "2 cells of La₂SiO₅(10-1) on 3 of Ag₃AsS₄(010), with [010] along [100], in 152.0 Å² and 384 atoms; the film is strained by +3.0% and +1.6% in the plane and −1.4% along its normal", "values": {"valence_offset_eV": -1.26, "conduction_offset_eV": 3.39, "work_of_separation_J_per_m2": 0.47, "shortest_distance_across_A": 2.22, "interface_dipole_eV": -0.59, "alignment": "straddling (type I), with the lower conduction edge in Ag₃AsS₄ and the higher valence edge in Ag₃AsS₄"}, "standard_errors": {}, "definitions": {"valence_offset_eV": "The film's valence edge less the substrate's.", "conduction_offset_eV": "The film's conduction edge less the substrate's.", "work_of_separation_J_per_m2": "The energy to part the interface into two relaxed slabs, with the film still strained.", "shortest_distance_across_A": "The shortest distance between an atom of the substrate and one of the film.", "interface_dipole_eV": "How far joining raises the film's levels against the substrate's, from where a common vacuum level puts them."}, "search": ["the learned potential PET-MAD, with D3's dispersion, relaxed 32 placings, and has a work of separation of 0.49 J/m² for this one", "Ag₃AsS₄ ends, before relaxing and in one cell of its face, in S₂, Ag₂ at 0.3 Å, AgAsS at 1.2 Å, S at 1.7 Å", "La₂SiO₅ ends, before relaxing and in one cell of its face, in O₂, O₃ at 0.4 Å, La₂Si at 1.0 Å, La₂Si at 1.3 Å"], "other_endings": [], "bonding": "shortest distance across 2.22 Å (O–Ag, the film's atom first); contacts within 1.17 times their covalent radii and 0.7 Å of both atoms' shortest: O–Ag 2.0 per nm² at 2.22–2.42 Å, La–S 3.3 per nm² at 3.07–3.56 Å, La–Ag 0.7 per nm² at 3.59 Å", "structure": {"cell_A": [[0.0, 7.725, 0.0], [-19.673, 0.0, 0.0], [0.0, 0.0, 60.48]], "symbols": "S S Ag Ag As S Ag S S Ag S As Ag Ag S S S S Ag Ag As S Ag S S Ag S As Ag Ag S S S S Ag Ag As S Ag S S Ag S As Ag Ag S S S S Ag Ag As S Ag S S Ag S As Ag Ag S S S S Ag Ag As S Ag S S Ag S As Ag Ag S S S S Ag Ag As S Ag S S Ag S As Ag Ag S S S S Ag Ag As S Ag S S Ag S As Ag Ag S S S S Ag Ag As S Ag S S Ag S As Ag Ag S S S S Ag Ag As S Ag S S Ag S As Ag Ag S S S S Ag Ag As S Ag S S Ag S As Ag Ag S S S S Ag Ag As S Ag S S Ag S As Ag Ag S S S S Ag Ag As S Ag S S Ag S As Ag Ag S S O O O O O La La Si Si La La O O O O O O O O O O La La Si Si La La O O O O O O O O O O La La Si Si La La O O O O O O O O O O La La Si Si La La O O O O O O O O O O La La Si Si La La O O O O O O O O O O La La Si Si La La O O O O O O O O O O La La Si Si La La O O O O O O O O O O La La Si Si La La O O O O O O O O O O La La Si Si La La O O O O O O O O O O La La Si Si La La O O O O O O O O O O La La Si Si La La O O O O O O O O O O La La Si Si La La O O O O O", "substrate_atoms": 192, "positions_from_the_learned_potential_A": [[-7.01, 2.11, 7.53], [-7.01, 5.63, 7.54], [-9.21, 1.76, 8.5], [-9.22, 5.95, 8.5], [-12.9, 3.87, 8.66], [-10.71, 3.86, 8.6], [-6.73, 0.01, 8.95], [-10.64, 0.0, 9.47], [-7.22, 3.86, 10.7], [-9.83, 3.86, 11.01], [-7.46, 7.72, 11.4], [-9.65, 7.72, 11.44], [-12.78, 2.12, 12.2], [-12.78, 5.61, 12.2], [-10.33, 1.78, 12.5], [-10.33, 5.94, 12.5], [-7.05, 2.08, 14.63], [-7.05, 5.64, 14.63], [-9.5, 1.75, 14.94], [-9.5, 5.98, 14.94], [-12.93, 3.86, 15.73], [-10.74, 3.86, 15.74], [-6.58, 0.0, 15.99], [-10.56, 0.0, 16.38], [-7.28, 3.86, 17.73], [-9.86, 3.86, 18.11], [-7.47, 0.0, 18.36], [-9.65, 0.0, 18.37], [-12.78, 2.12, 19.16], [-12.78, 5.61, 19.16], [-10.33, 1.78, 19.47], [-10.33, 5.94, 19.47], [-7.05, 2.08, 21.6], [-7.05, 5.64, 21.6], [-9.5, 1.75, 21.9], [-9.5, 5.98, 21.9], [-12.93, 3.86, 22.7], [-10.74, 3.86, 22.71], [-6.58, 0.0, 22.96], [-10.56, 0.0, 23.34], [-7.28, 3.86, 24.69], [-9.86, 3.86, 25.07], [-7.47, 0.0, 25.33], [-9.65, 0.0, 25.33], [-12.78, 2.12, 26.13], [-12.78, 5.61, 26.13], [-10.33, 1.78, 26.44], [-10.33, 5.94, 26.44], [-7.05, 2.08, 28.56], [-7.05, 5.64, 28.56], [-9.48, 1.5, 28.87], [-9.49, 5.86, 28.86], [-12.91, 3.86, 29.65], [-10.74, 3.71, 29.51], [-6.58, 0.02, 29.89], [-10.7, 7.54, 30.23], [-7.15, 3.92, 31.74], [-9.68, 4.04, 31.75], [-7.6, 7.24, 32.2], [-9.75, 7.56, 32.2], [-12.7, 1.84, 32.7], [-12.96, 5.41, 33.52], [-10.22, 1.79, 33.01], [-10.51, 5.82, 33.35], [-0.45, 2.11, 7.53], [-0.45, 5.63, 7.54], [-2.66, 1.76, 8.5], [-2.66, 5.95, 8.5], [-6.34, 3.87, 8.66], [-4.15, 3.86, 8.6], [-0.17, 0.01, 8.95], [-4.08, 0.0, 9.47], [-0.66, 3.86, 10.7], [-3.27, 3.86, 11.01], [-0.9, 7.72, 11.4], [-3.09, 7.72, 11.44], [-6.22, 2.12, 12.2], [-6.22, 5.61, 12.2], [-3.77, 1.78, 12.5], [-3.77, 5.94, 12.5], [-0.49, 2.08, 14.63], [-0.49, 5.64, 14.63], [-2.94, 1.75, 14.94], [-2.94, 5.98, 14.94], [-6.37, 3.86, 15.73], [-4.19, 3.86, 15.74], [-0.02, 0.0, 15.99], [-4.0, 0.0, 16.38], [-0.73, 3.86, 17.73], [-3.3, 3.86, 18.11], [-0.91, 0.0, 18.36], [-3.09, 0.0, 18.37], [-6.22, 2.12, 19.16], [-6.22, 5.61, 19.16], [-3.77, 1.78, 19.47], [-3.77, 5.94, 19.47], [-0.49, 2.08, 21.6], [-0.49, 5.64, 21.6], [-2.94, 1.75, 21.9], [-2.94, 5.98, 21.9], [-6.37, 3.86, 22.7], [-4.19, 3.86, 22.71], [-0.02, 0.0, 22.96], [-4.0, 0.0, 23.34], [-0.73, 3.86, 24.69], [-3.3, 3.86, 25.07], [-0.91, 0.0, 25.33], [-3.09, 0.0, 25.33], [-6.22, 2.12, 26.13], [-6.22, 5.61, 26.13], [-3.77, 1.78, 26.44], [-3.77, 5.94, 26.44], [-0.49, 2.08, 28.56], [-0.49, 5.64, 28.56], [-2.95, 1.68, 28.85], [-2.94, 5.86, 28.83], [-6.33, 3.87, 29.67], [-4.15, 3.8, 29.73], [-0.06, 7.72, 29.98], [-3.98, 7.62, 30.25], [-0.74, 3.94, 31.63], [-3.39, 3.86, 32.17], [-0.95, 0.53, 32.4], [-3.12, 0.09, 32.25], [-6.53, 1.64, 32.34], [-5.81, 5.52, 33.16], [-4.23, 1.7, 33.22], [-3.36, 6.02, 33.52], [-13.56, 2.11, 7.53], [-13.57, 5.63, 7.54], [-15.77, 1.76, 8.5], [-15.78, 5.95, 8.5], [-19.46, 3.87, 8.66], [-17.26, 3.86, 8.6], [-13.29, 0.01, 8.95], [-17.19, 0.0, 9.47], [-13.78, 3.86, 10.7], [-16.39, 3.86, 11.01], [-14.02, 7.72, 11.4], [-16.2, 7.72, 11.44], [-19.34, 2.12, 12.2], [-19.34, 5.61, 12.2], [-16.88, 1.78, 12.5], [-16.88, 5.94, 12.5], [-13.61, 2.08, 14.63], [-13.61, 5.64, 14.63], [-16.06, 1.75, 14.94], [-16.06, 5.98, 14.94], [-19.49, 3.86, 15.73], [-17.3, 3.86, 15.74], [-13.14, 0.0, 15.99], [-17.12, 0.0, 16.38], [-13.84, 3.86, 17.73], [-16.42, 3.86, 18.11], [-14.02, 0.0, 18.36], [-16.21, 0.0, 18.37], [-19.34, 2.12, 19.16], [-19.34, 5.61, 19.16], [-16.88, 1.78, 19.47], [-16.88, 5.94, 19.47], [-13.61, 2.08, 21.6], [-13.61, 5.64, 21.6], [-16.06, 1.75, 21.9], [-16.06, 5.98, 21.9], [-19.49, 3.86, 22.7], [-17.3, 3.86, 22.71], [-13.14, 0.0, 22.96], [-17.12, 0.0, 23.34], [-13.84, 3.86, 24.69], [-16.42, 3.86, 25.07], [-14.02, 0.0, 25.33], [-16.21, 0.0, 25.33], [-19.34, 2.12, 26.13], [-19.34, 5.61, 26.13], [-16.88, 1.78, 26.44], [-16.88, 5.94, 26.44], [-13.61, 2.08, 28.56], [-13.61, 5.64, 28.56], [-16.03, 1.67, 28.89], [-16.06, 6.13, 28.91], [-19.46, 3.87, 29.62], [-17.27, 3.88, 29.55], [-13.32, 0.04, 30.07], [-17.14, 0.07, 30.44], [-13.77, 3.8, 31.67], [-16.28, 3.77, 31.88], [-14.07, 7.45, 32.54], [-16.29, 7.58, 32.47], [-18.77, 2.49, 32.65], [-19.5, 6.1, 32.43], [-16.7, 1.74, 33.58], [-17.19, 5.74, 33.25], [-15.12, 3.56, 52.95], [-11.59, 6.9, 52.67], [-18.89, 5.66, 52.47], [-13.68, 1.14, 52.48], [-18.78, 1.88, 52.28], [-13.75, 5.55, 52.11], [-17.45, 3.77, 52.03], [-14.53, 2.4, 51.95], [-10.48, 6.08, 51.8], [-17.54, 0.0, 51.66], [-11.38, 1.42, 51.67], [-15.98, 5.82, 51.37], [-11.3, 4.86, 51.15], [-15.88, 1.9, 51.12], [-13.48, 3.28, 51.02], [-9.98, 7.28, 50.75], [-13.63, 6.13, 49.85], [-10.17, 2.53, 49.56], [-17.57, 3.85, 49.57], [-12.27, 0.79, 49.48], [-17.32, 7.71, 49.34], [-12.24, 4.03, 49.08], [-15.94, 5.74, 48.94], [-13.04, 7.27, 48.81], [-18.9, 3.4, 48.71], [-15.97, 1.89, 48.6], [-9.83, 0.23, 48.46], [-14.63, 3.84, 48.19], [-9.81, 4.66, 48.05], [-14.38, 0.02, 47.98], [-11.96, 6.41, 47.91], [-18.3, 2.28, 47.66], [-12.13, 3.43, 46.73], [-18.46, 7.02, 46.48], [-16.05, 5.68, 46.41], [-10.76, 1.03, 46.34], [-15.84, 1.85, 46.19], [-10.77, 5.49, 45.92], [-14.44, 3.82, 45.8], [-11.54, 2.28, 45.69], [-17.39, 6.16, 45.58], [-14.48, 7.69, 45.45], [-18.14, 1.63, 45.33], [-13.12, 5.73, 45.06], [-18.17, 4.92, 44.91], [-12.88, 1.87, 44.84], [-10.46, 3.12, 44.78], [-16.81, 7.28, 44.52], [-10.64, 6.15, 43.59], [-16.98, 2.58, 43.34], [-14.56, 3.84, 43.27], [-9.28, 0.79, 43.19], [-14.33, 7.7, 43.05], [-9.3, 4.08, 42.79], [-12.96, 5.74, 42.66], [-10.06, 7.28, 42.53], [-15.91, 3.42, 42.43], [-13.0, 1.89, 42.31], [-16.68, 0.22, 42.19], [-11.61, 3.86, 41.93], [-16.68, 4.68, 41.78], [-11.4, 0.02, 41.71], [-18.82, 6.41, 41.63], [-15.32, 2.28, 41.38], [-18.98, 3.43, 40.45], [-15.5, 7.01, 40.21], [-13.06, 5.75, 40.1], [-17.64, 1.07, 40.09], [-12.81, 1.89, 39.92], [-17.62, 5.48, 39.66], [-11.47, 3.84, 39.5], [-18.38, 2.32, 39.39], [-14.42, 6.19, 39.28], [-11.52, 7.7, 39.15], [-15.21, 1.71, 39.03], [-10.13, 5.73, 38.79], [-15.16, 4.94, 38.59], [-9.89, 1.86, 38.56], [-17.28, 3.22, 38.57], [-13.86, 7.35, 38.24], [-17.49, 6.1, 37.39], [-14.09, 2.53, 37.03], [-11.64, 3.85, 36.98], [-16.36, 0.94, 37.14], [-11.46, 7.64, 36.74], [-16.15, 4.27, 36.4], [-9.9, 5.74, 36.41], [-16.98, 7.37, 36.43], [-12.97, 3.35, 36.14], [-9.99, 1.92, 36.04], [-13.69, 0.18, 35.94], [-18.47, 3.82, 35.8], [-13.77, 4.59, 35.48], [-18.4, 7.69, 35.68], [-15.73, 6.66, 35.66], [-12.41, 2.18, 35.15], [-5.28, 3.56, 52.95], [-1.75, 6.9, 52.67], [-9.05, 5.66, 52.47], [-3.84, 1.14, 52.48], [-8.94, 1.88, 52.28], [-3.92, 5.55, 52.11], [-7.61, 3.77, 52.03], [-4.69, 2.4, 51.95], [-0.64, 6.08, 51.8], [-7.7, 0.0, 51.66], [-1.54, 1.42, 51.67], [-6.15, 5.82, 51.37], [-1.47, 4.86, 51.15], [-6.04, 1.9, 51.12], [-3.64, 3.28, 51.02], [-0.14, 7.28, 50.75], [-3.79, 6.13, 49.85], [-0.33, 2.53, 49.56], [-7.73, 3.85, 49.57], [-2.43, 0.79, 49.48], [-7.49, 7.71, 49.34], [-2.4, 4.03, 49.08], [-6.11, 5.74, 48.94], [-3.2, 7.27, 48.81], [-9.07, 3.4, 48.71], [-6.14, 1.89, 48.6], [-19.67, 0.23, 48.46], [-4.8, 3.84, 48.19], [-19.65, 4.66, 48.05], [-4.54, 0.02, 47.98], [-2.13, 6.41, 47.91], [-8.46, 2.28, 47.66], [-2.29, 3.43, 46.73], [-8.63, 7.02, 46.48], [-6.22, 5.68, 46.41], [-0.93, 1.03, 46.34], [-6.0, 1.85, 46.19], [-0.93, 5.49, 45.92], [-4.61, 3.82, 45.8], [-1.7, 2.28, 45.69], [-7.55, 6.16, 45.58], [-4.65, 7.69, 45.45], [-8.31, 1.63, 45.33], [-3.28, 5.73, 45.06], [-8.33, 4.92, 44.91], [-3.05, 1.87, 44.84], [-0.63, 3.12, 44.78], [-6.97, 7.28, 44.52], [-0.8, 6.15, 43.59], [-7.14, 2.58, 43.34], [-4.72, 3.84, 43.27], [-19.11, 0.79, 43.19], [-4.49, 7.7, 43.05], [-19.14, 4.08, 42.79], [-3.13, 5.74, 42.66], [-0.22, 7.28, 42.53], [-6.07, 3.42, 42.43], [-3.17, 1.89, 42.31], [-6.84, 0.22, 42.19], [-1.77, 3.86, 41.93], [-6.85, 4.68, 41.78], [-1.56, 0.02, 41.71], [-8.98, 6.41, 41.63], [-5.48, 2.28, 41.38], [-9.15, 3.43, 40.45], [-5.66, 6.99, 40.2], [-3.23, 5.71, 40.14], [-7.82, 1.03, 40.09], [-2.98, 1.85, 39.95], [-7.79, 5.47, 39.65], [-1.64, 3.83, 39.5], [-8.55, 2.29, 39.41], [-4.58, 6.14, 39.3], [-1.67, 7.69, 39.15], [-5.34, 1.63, 39.03], [-0.28, 5.74, 38.8], [-5.34, 4.88, 38.65], [-0.04, 1.87, 38.52], [-7.43, 3.13, 38.57], [-4.0, 7.27, 38.25], [-7.6, 6.16, 37.39], [-4.04, 2.38, 37.2], [-1.82, 4.01, 37.05], [-6.25, 0.83, 36.88], [-1.58, 7.6, 36.77], [-6.3, 4.18, 36.49], [-0.09, 5.71, 36.42], [-7.11, 7.32, 36.29], [-3.07, 3.31, 36.23], [-0.08, 1.88, 36.04], [-3.8, 0.2, 35.95], [-8.65, 3.82, 35.88], [-4.08, 4.36, 35.56], [-8.56, 0.04, 35.68], [-6.08, 6.44, 35.37], [-2.3, 2.19, 35.32]], "relaxed_positions_A": [[-7.01, 2.11, 7.53], [-7.01, 5.63, 7.54], [-9.21, 1.76, 8.5], [-9.22, 5.95, 8.5], [-12.9, 3.87, 8.66], [-10.71, 3.86, 8.6], [-6.73, 0.01, 8.95], [-10.64, 0.0, 9.47], [-7.22, 3.86, 10.7], [-9.83, 3.86, 11.01], [-7.46, 7.72, 11.4], [-9.65, 7.72, 11.44], [-12.78, 2.12, 12.2], [-12.78, 5.61, 12.2], [-10.33, 1.78, 12.5], [-10.33, 5.94, 12.5], [-7.05, 2.08, 14.63], [-7.05, 5.64, 14.63], [-9.5, 1.75, 14.94], [-9.5, 5.98, 14.94], [-12.93, 3.86, 15.73], [-10.74, 3.86, 15.74], [-6.58, 0.0, 15.99], [-10.56, 0.0, 16.38], [-7.28, 3.86, 17.73], [-9.86, 3.86, 18.11], [-7.47, 0.0, 18.36], [-9.65, 0.0, 18.37], [-12.78, 2.12, 19.16], [-12.78, 5.61, 19.16], [-10.33, 1.78, 19.47], [-10.33, 5.94, 19.47], [-7.05, 2.08, 21.6], [-7.05, 5.64, 21.6], [-9.5, 1.75, 21.9], [-9.5, 5.98, 21.9], [-12.93, 3.86, 22.7], [-10.74, 3.86, 22.71], [-6.58, 0.0, 22.96], [-10.56, 0.0, 23.34], [-7.28, 3.86, 24.69], [-9.86, 3.86, 25.07], [-7.47, 0.0, 25.33], [-9.65, 0.0, 25.33], [-12.78, 2.12, 26.13], [-12.78, 5.61, 26.13], [-10.33, 1.78, 26.44], [-10.33, 5.94, 26.44], [-7.05, 2.08, 28.56], [-7.05, 5.64, 28.56], [-9.47, 1.52, 28.88], [-9.5, 5.85, 28.86], [-12.92, 3.86, 29.65], [-10.74, 3.73, 29.53], [-6.57, 0.0, 29.89], [-10.7, 7.56, 30.21], [-7.16, 3.94, 31.76], [-9.71, 4.04, 31.8], [-7.61, 7.23, 32.18], [-9.76, 7.58, 32.19], [-12.73, 1.86, 32.76], [-12.98, 5.41, 33.57], [-10.23, 1.8, 33.02], [-10.54, 5.85, 33.34], [-0.45, 2.11, 7.53], [-0.45, 5.63, 7.54], [-2.66, 1.76, 8.5], [-2.66, 5.95, 8.5], [-6.34, 3.87, 8.66], [-4.15, 3.86, 8.6], [-0.17, 0.01, 8.95], [-4.08, 0.0, 9.47], [-0.66, 3.86, 10.7], [-3.27, 3.86, 11.01], [-0.9, 7.72, 11.4], [-3.09, 7.72, 11.44], [-6.22, 2.12, 12.2], [-6.22, 5.61, 12.2], [-3.77, 1.78, 12.5], [-3.77, 5.94, 12.5], [-0.49, 2.08, 14.63], [-0.49, 5.64, 14.63], [-2.94, 1.75, 14.94], [-2.94, 5.98, 14.94], [-6.37, 3.86, 15.73], [-4.19, 3.86, 15.74], [-0.02, 0.0, 15.99], [-4.0, 0.0, 16.38], [-0.73, 3.86, 17.73], [-3.3, 3.86, 18.11], [-0.91, 0.0, 18.36], [-3.09, 0.0, 18.37], [-6.22, 2.12, 19.16], [-6.22, 5.61, 19.16], [-3.77, 1.78, 19.47], [-3.77, 5.94, 19.47], [-0.49, 2.08, 21.6], [-0.49, 5.64, 21.6], [-2.94, 1.75, 21.9], [-2.94, 5.98, 21.9], [-6.37, 3.86, 22.7], [-4.19, 3.86, 22.71], [-0.02, 0.0, 22.96], [-4.0, 0.0, 23.34], [-0.73, 3.86, 24.69], [-3.3, 3.86, 25.07], [-0.91, 0.0, 25.33], [-3.09, 0.0, 25.33], [-6.22, 2.12, 26.13], [-6.22, 5.61, 26.13], [-3.77, 1.78, 26.44], [-3.77, 5.94, 26.44], [-0.49, 2.08, 28.56], [-0.49, 5.64, 28.56], [-2.95, 1.72, 28.86], [-2.94, 5.8, 28.83], [-6.35, 3.87, 29.69], [-4.17, 3.8, 29.76], [-0.03, 7.74, 29.95], [-3.97, 7.6, 30.21], [-0.76, 3.96, 31.63], [-3.42, 3.89, 32.24], [-0.96, 0.56, 32.33], [-3.12, 0.08, 32.22], [-6.54, 1.64, 32.33], [-5.83, 5.52, 33.23], [-4.23, 1.7, 33.18], [-3.35, 6.05, 33.51], [-13.56, 2.11, 7.53], [-13.57, 5.63, 7.54], [-15.77, 1.76, 8.5], [-15.78, 5.95, 8.5], [-19.46, 3.87, 8.66], [-17.26, 3.86, 8.6], [-13.29, 0.01, 8.95], [-17.19, 0.0, 9.47], [-13.78, 3.86, 10.7], [-16.39, 3.86, 11.01], [-14.02, 7.72, 11.4], [-16.2, 7.72, 11.44], [-19.34, 2.12, 12.2], [-19.34, 5.61, 12.2], [-16.88, 1.78, 12.5], [-16.88, 5.94, 12.5], [-13.61, 2.08, 14.63], [-13.61, 5.64, 14.63], [-16.06, 1.75, 14.94], [-16.06, 5.98, 14.94], [-19.49, 3.86, 15.73], [-17.3, 3.86, 15.74], [-13.14, 0.0, 15.99], [-17.12, 0.0, 16.38], [-13.84, 3.86, 17.73], [-16.42, 3.86, 18.11], [-14.02, 0.0, 18.36], [-16.21, 0.0, 18.37], [-19.34, 2.12, 19.16], [-19.34, 5.61, 19.16], [-16.88, 1.78, 19.47], [-16.88, 5.94, 19.47], [-13.61, 2.08, 21.6], [-13.61, 5.64, 21.6], [-16.06, 1.75, 21.9], [-16.06, 5.98, 21.9], [-19.49, 3.86, 22.7], [-17.3, 3.86, 22.71], [-13.14, 0.0, 22.96], [-17.12, 0.0, 23.34], [-13.84, 3.86, 24.69], [-16.42, 3.86, 25.07], [-14.02, 0.0, 25.33], [-16.21, 0.0, 25.33], [-19.34, 2.12, 26.13], [-19.34, 5.61, 26.13], [-16.88, 1.78, 26.44], [-16.88, 5.94, 26.44], [-13.61, 2.08, 28.56], [-13.61, 5.64, 28.56], [-16.04, 1.74, 28.89], [-16.06, 6.12, 28.9], [-19.48, 3.87, 29.64], [-17.3, 3.91, 29.56], [-13.31, 0.03, 30.05], [-17.11, 0.08, 30.39], [-13.76, 3.82, 31.66], [-16.27, 3.7, 31.87], [-14.07, 7.45, 32.49], [-16.28, 7.57, 32.44], [-18.78, 2.55, 32.71], [-19.47, 6.15, 32.38], [-16.7, 1.73, 33.55], [-17.18, 5.72, 33.18], [-15.11, 3.55, 52.98], [-11.58, 6.9, 52.7], [-18.88, 5.65, 52.5], [-13.67, 1.13, 52.51], [-18.77, 1.87, 52.31], [-13.74, 5.54, 52.13], [-17.44, 3.76, 52.06], [-14.52, 2.39, 51.98], [-10.47, 6.08, 51.83], [-17.53, -0.01, 51.69], [-11.36, 1.41, 51.7], [-15.97, 5.81, 51.39], [-11.29, 4.85, 51.18], [-15.87, 1.89, 51.15], [-13.46, 3.27, 51.05], [-9.97, 7.27, 50.78], [-13.61, 6.12, 49.88], [-10.16, 2.52, 49.59], [-17.55, 3.85, 49.6], [-12.26, 0.78, 49.51], [-17.31, 7.7, 49.37], [-12.23, 4.02, 49.1], [-15.93, 5.73, 48.97], [-13.02, 7.26, 48.83], [-18.89, 3.39, 48.74], [-15.96, 1.88, 48.62], [-9.82, 0.22, 48.49], [-14.62, 3.83, 48.22], [-9.8, 4.65, 48.08], [-14.37, 0.02, 48.01], [-11.95, 6.4, 47.94], [-18.29, 2.27, 47.69], [-12.11, 3.42, 46.76], [-18.45, 7.02, 46.51], [-16.04, 5.67, 46.44], [-10.75, 1.02, 46.36], [-15.83, 1.84, 46.22], [-10.76, 5.48, 45.95], [-14.43, 3.81, 45.83], [-11.53, 2.28, 45.72], [-17.38, 6.15, 45.61], [-14.47, 7.68, 45.48], [-18.13, 1.62, 45.36], [-13.11, 5.72, 45.09], [-18.16, 4.91, 44.94], [-12.87, 1.86, 44.87], [-10.45, 3.12, 44.81], [-16.8, 7.27, 44.55], [-10.63, 6.15, 43.62], [-16.97, 2.57, 43.37], [-14.55, 3.83, 43.29], [-9.27, 0.78, 43.22], [-14.32, 7.69, 43.08], [-9.29, 4.07, 42.82], [-12.95, 5.74, 42.69], [-10.05, 7.27, 42.56], [-15.89, 3.42, 42.45], [-12.99, 1.88, 42.34], [-16.67, 0.21, 42.22], [-11.6, 3.85, 41.96], [-16.67, 4.67, 41.81], [-11.39, 0.02, 41.73], [-18.81, 6.4, 41.66], [-15.31, 2.27, 41.41], [-18.97, 3.42, 40.48], [-15.5, 6.99, 40.22], [-13.06, 5.72, 40.12], [-17.61, 1.06, 40.07], [-12.81, 1.89, 39.93], [-17.61, 5.47, 39.69], [-11.46, 3.82, 39.54], [-18.38, 2.31, 39.42], [-14.42, 6.17, 39.3], [-11.52, 7.69, 39.19], [-15.21, 1.7, 39.07], [-10.13, 5.74, 38.79], [-15.17, 4.92, 38.61], [-9.89, 1.85, 38.57], [-17.29, 3.21, 38.56], [-13.85, 7.34, 38.28], [-17.47, 6.12, 37.39], [-14.08, 2.55, 37.05], [-11.63, 3.85, 36.96], [-16.27, 0.93, 37.07], [-11.46, 7.64, 36.75], [-16.16, 4.25, 36.43], [-9.89, 5.74, 36.44], [-16.97, 7.37, 36.4], [-12.97, 3.36, 36.14], [-10.0, 1.91, 36.07], [-13.74, 0.21, 36.01], [-18.48, 3.81, 35.78], [-13.79, 4.57, 35.45], [-18.4, 7.71, 35.68], [-15.75, 6.62, 35.6], [-12.42, 2.18, 35.14], [-5.27, 3.55, 52.98], [-1.74, 6.9, 52.7], [-9.04, 5.65, 52.5], [-3.83, 1.13, 52.51], [-8.93, 1.87, 52.31], [-3.91, 5.54, 52.13], [-7.6, 3.76, 52.06], [-4.68, 2.39, 51.98], [-0.63, 6.08, 51.83], [-7.69, -0.01, 51.69], [-1.53, 1.41, 51.7], [-6.14, 5.81, 51.39], [-1.46, 4.85, 51.18], [-6.03, 1.89, 51.15], [-3.63, 3.27, 51.05], [-0.13, 7.27, 50.78], [-3.78, 6.12, 49.88], [-0.32, 2.52, 49.59], [-7.72, 3.85, 49.6], [-2.42, 0.78, 49.51], [-7.48, 7.7, 49.37], [-2.39, 4.02, 49.1], [-6.1, 5.73, 48.97], [-3.19, 7.26, 48.83], [-9.06, 3.39, 48.74], [-6.13, 1.88, 48.62], [-19.66, 0.22, 48.49], [-4.79, 3.83, 48.22], [-19.64, 4.65, 48.08], [-4.53, 0.02, 48.01], [-2.12, 6.4, 47.94], [-8.45, 2.27, 47.69], [-2.28, 3.42, 46.76], [-8.61, 7.02, 46.51], [-6.2, 5.67, 46.44], [-0.92, 1.02, 46.36], [-5.99, 1.84, 46.22], [-0.92, 5.48, 45.95], [-4.6, 3.81, 45.83], [-1.69, 2.28, 45.72], [-7.54, 6.15, 45.61], [-4.64, 7.68, 45.48], [-8.3, 1.62, 45.36], [-3.27, 5.72, 45.09], [-8.32, 4.91, 44.94], [-3.04, 1.86, 44.87], [-0.62, 3.12, 44.81], [-6.96, 7.27, 44.55], [-0.79, 6.15, 43.62], [-7.13, 2.57, 43.37], [-4.71, 3.83, 43.29], [-19.1, 0.78, 43.22], [-4.48, 7.69, 43.08], [-19.13, 4.07, 42.82], [-3.12, 5.74, 42.69], [-0.21, 7.27, 42.56], [-6.06, 3.42, 42.45], [-3.16, 1.88, 42.34], [-6.83, 0.21, 42.22], [-1.76, 3.85, 41.96], [-6.84, 4.67, 41.81], [-1.55, 0.02, 41.73], [-8.97, 6.4, 41.66], [-5.47, 2.27, 41.41], [-9.13, 3.42, 40.48], [-5.66, 6.97, 40.22], [-3.22, 5.69, 40.15], [-7.8, 1.01, 40.08], [-2.98, 1.86, 39.96], [-7.78, 5.47, 39.68], [-1.63, 3.82, 39.54], [-8.54, 2.28, 39.43], [-4.57, 6.13, 39.32], [-1.68, 7.67, 39.2], [-5.35, 1.62, 39.07], [-0.28, 5.74, 38.81], [-5.34, 4.87, 38.66], [-0.05, 1.86, 38.56], [-7.42, 3.13, 38.58], [-3.99, 7.27, 38.28], [-7.59, 6.16, 37.38], [-4.08, 2.41, 37.18], [-1.82, 3.99, 37.04], [-6.23, 0.82, 36.86], [-1.58, 7.59, 36.79], [-6.31, 4.16, 36.52], [-0.09, 5.72, 36.47], [-7.11, 7.32, 36.29], [-3.08, 3.31, 36.22], [-0.1, 1.89, 36.1], [-3.81, 0.2, 36.0], [-8.64, 3.79, 35.89], [-4.08, 4.36, 35.51], [-8.55, 0.05, 35.67], [-6.07, 6.43, 35.36], [-2.33, 2.17, 35.32]], "largest_force_eV_per_A": 0.021}, "run_times": ["structure search with the learned potential PET-MAD and D3 (384 atoms): 1,196 s on 16 vCPUs (AMD EPYC).", "r²SCAN+rVV10 potentials and edges of a bulk crystal in our DFT code, 2 runs (16 to 32 atoms): 13 to 19 s each on 16 vCPUs (AMD EPYC, Intel Xeon).", "HSE06 band edges of a bulk crystal in our DFT code (16 atoms): 12 s on 16 vCPUs (Intel Xeon).", "HSE06 band edges of a bulk crystal in our DFT code (32 atoms): 12 s on 60 vCPUs (AMD EPYC).", "r²SCAN+rVV10 relaxation of a slab in our DFT code (384 atoms): 1,843 s on 60 vCPUs (Intel Xeon).", "r²SCAN+rVV10 single point of a slab in our DFT code (384 atoms): 904 s on 60 vCPUs (Intel Xeon).", "r²SCAN+rVV10 relaxation of a slab in our DFT code, 2 runs (192 atoms): 314 to 347 s each on 16 vCPUs (AMD EPYC, Intel Xeon).", "r²SCAN+rVV10 single point of a slab in our DFT code, 2 runs (192 atoms): 200 to 517 s each on 16 vCPUs (AMD EPYC, Intel Xeon)."]}